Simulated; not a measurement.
{"film": "amorphous In–Ga–Zn oxide (In:Ga:Zn = 1:1:4)", "defect": "one added F", "series": "Added F atoms in amorphous In–Ga–Zn oxide (In:Ga:Zn = 1:1:4), from site to site", "method": "Plane-wave PAW DFT in our DFT code, at the one k-point (¼, ¼, ¼) and at the film's own fixed lattice. r²SCAN found the structures, with the middle of a smooth cutoff at 330 eV in the searches and then at 540 eV. HSE06, DD-PBE0 and HISS are single points at those structures, at 510 eV. DD-PBE0 has 1/ε∞ = 0.272 of exact exchange, by the film's calculated ε∞, and HISS is a double range-separated hybrid. An even number of electrons was relaxed without spin, and then tested for a lower magnetic state in r²SCAN, but not in the hybrids. \"HSE06, relaxed\" is no single point, but has each structure converged again in HSE06. At each charge DFT relaxed starting structures about the site. Where a first round of those gave a form of the wanted sort, with an even number of electrons, a learned potential proposed more. The lowest form of that sort was taken, which needn't be the lowest in the cell. Where hops were searched, it then settled, step by step, into any lower minimum that it reaches with its charge kept, either over less than 0.2 eV or, if that minimum is no hop away, by a way no higher than its lowest hop. The film wasn't annealed about it. Only the ion F⁻ was searched, between the film's atoms or in the place of an O that it pushes out. The first starts lay within about 3.5 Å of the chosen O, and were followed wherever they relaxed to. A hop moves the defect by over 1.5 Å, or changes which anions are bonded to each other. It keeps its charge all the way, and in r²SCAN has a barrier back of at least 0.15 eV. Ways on which the charge leaves for a band weren't aimed at, and don't count. A move of under 2.5 Å counts only if the ion both loses a metal and gains one. Changing places with an O was hardly searched. A hop may only cross the void that it's in, and leaving that can take several times as much, so the lowest doesn't show how mobile it is. A hop's barrier is r²SCAN's highest saddle over the start, with no zero-point energy or correction for images. Where it has several, those within 0.1 eV of that one were tested too, and some lower ones, as where its prefactor is large. Its rate adds the waiting time over any of them that lengthens the wait by a quarter or more in some method. An untested one may still be the slowest. A rate is along that one way, and counts no time in any minimum but the start. A hop's end may fall further. A single hop may be undone, so these aren't the activation energies of diffusion. Climbing-image nudged elastic bands (NEBs) ran towards the likeliest neighbouring minima. A saddle was sought at each hump, and any that converged was relaxed down both sides, until saddles, or NEBs with no hump, joined the two ends, or a few rounds had run. The lowest hops found are given, with each sort of end in turn. Rates are from harmonic transition-state theory with quantum modes and no thermal expansion, times Skodje and Truhlar's tunnelling factor for a parabolic barrier. A prefactor is one saddle's rate divided by exp(−barrier/kT), so it includes the zero-point energy, which the barrier leaves out. Every method's rate has r²SCAN's prefactor, in which any other mode within 15 cm⁻¹ of zero counts as 15. The modes are the whole cell's, at the lower cutoff. Structures and charges are r²SCAN's. A way that was still unjoined after a few rounds of NEBs was dropped, unless those put it under every joined hop, in which case more were run. In, Ga and Zn count as bonded to O, F or N within 2.65, 2.35 and 2.5 Å, and to Cl within 0.35 more. Two anions are bonded within 2.1 Å, or 2.3 with Cl. A metal's count of O leaves out an added O₂. Its bond to O is broken or made if it passes that length by 0.15 Å on both sides.", "film's_making": "The film is modelled by 6 cubic, periodic and stoichiometric cells of 156 atoms, with no surface and no hydrogen of their own. A learned potential cooled each from a melt, at 10 K/ps from 1,900 to 700 K, at no pressure. 2 more of this film's cells were dropped for beginning to crystallise. r²SCAN relaxed the cells to zero pressure, though a cube keeps a shear stress of about 1 GPa, and aged them: it put a vacancy (neutral, and +2) or a proton at each O, or a hydride beside each metal atom, relaxed, undid that and relaxed again, and kept any form that was over 0.04 eV lower with no O–O or metal–metal bond. A wider search can still find lower ones. A sputtered or ALD film isn't made so, and its structure may differ.", "known_errors": "At 14 sites of seven such defects in two compositions, r²SCAN's search was repeated with about twice the starts and paths. Two, of F and Cl in an O's place, found lower starts and hadn't ended. Of the others' 14 lowest barriers, eight stayed within 0.05 eV, and six fell, by 3 to 23%, so a lower hop is often missed. Converged again in cells four times as large, in r²SCAN at the lower cutoff, 13 barriers moved by 0.06 eV (root mean square; 4% of their mean), and one of them by about 20%. Another, which moves 26 atoms, didn't converge there. At the same structures, 94 r²SCAN barriers, none of them O₂'s, differed in VASP by 0.05 eV (root mean square; 4% of their mean), and the oxide ion's by 9%. Against the RPA at the same structures, 131 barriers of F, Cl, N₂ and the oxide ion differed by 8% in r²SCAN, 4% in HSE06, 5% in DD-PBE0 and 14% in HISS (root mean squares, over their mean of 1.3 eV). These defects' prefactors weren't tested, and nor was the harmonic approximation.", "lab_check": "We know of no measured barrier or rate that is surely this defect's, so these values are unchecked.", "cell": {"atoms": "In12 Ga12 Zn48 O84", "side_Å": 12.49, "film's_density_g/cm³": 5.7}, "site": "cell 1, site 83, an O that was chosen at random, apart from its cell's others", "charges": [{"charge": "−1", "start": {"it_is": "a fluoride ion", "its_anions": [{"atom": "F", "its_metals_(and_how_many_O_each_has)": "Zn at 1.93 Å (3 O), Zn at 2.15 Å (4 O)", "Bader_charge_e": -0.79}]}, "search": "21 relaxations at neighbouring places, 30 NEBs and 24 saddles, some of which may be the same", "hops": [{"hop": "F moves to another place", "its_move_Å": 5.02, "its_metals": {"kept": "none", "lost": "Zn2", "gained": "GaZn2"}, "saddles_on_the_way": 4, "film's_change": {"furthest_move": "F by 5.02 Å", "move_over_0.5_Å": "1 F, 4 O, 2 Zn and 1 In", "bonds_broken": "1 In–O and 3 Zn–O", "bonds_made": "1 In–O, 1 Ga–O and 3 Zn–O"}, "saddle": {"its_unstable_mode_moves_most": "F", "its_anions": [{"atom": "F", "its_metals_(and_how_many_O_each_has)": "Zn at 1.97 Å (3 O), In at 2.12 Å (5 O), Zn at 2.16 Å (4 O)", "Bader_charge_e": -0.8}], "atoms_within_3.5_Å_of_the_moving_F_xyz": "F 0.00 0.00 0.00; Zn -0.92 0.67 -1.61; In 0.05 0.17 2.12; Zn 2.06 0.11 -0.64; O -1.95 0.38 1.45; O 0.87 0.77 -2.19; O 2.20 -0.50 1.34; O 1.63 -1.80 -1.02; Ga 1.50 -2.14 0.83; O 0.09 -2.02 2.06; Zn -0.10 -1.94 -2.16; O -1.74 -0.87 -2.56; O -2.06 2.12 -1.29; O 0.40 2.22 2.41; Zn -2.50 2.18 0.56", "imaginary_wavenumber_cm⁻¹": 63}, "end": {"it_is": "a fluoride ion", "its_anions": [{"atom": "F", "its_metals_(and_how_many_O_each_has)": "Ga at 2.00 Å (4 O), Zn at 2.05 Å (3 O), Zn at 2.26 Å (4 O)", "Bader_charge_e": -0.8}]}, "end_over_the_start_eV": {"r²SCAN": 0.36, "HSE06": 0.38, "DD-PBE0": 0.37, "HISS": 0.38, "HSE06, relaxed": 0.38}, "barrier_eV": {"r²SCAN": 0.76, "HSE06": 0.81, "DD-PBE0": 0.8, "HISS": 0.84, "HSE06, relaxed": 0.82}, "barrier's_range_across_methods": {"eV": 0.08, "percent_of_their_mean": 10}, "zero-point_change_eV": 0.02, "rates": {"100 °C": {"prefactor_THz": 1.4, "log10_of_the_rate_per_second": {"r²SCAN": 1.8, "HSE06": 1.2, "DD-PBE0": 1.3, "HISS": 0.7, "HSE06, relaxed": 1.1}, "range_in_decades": 1.1}, "250 °C": {"prefactor_THz": 1.6, "log10_of_the_rate_per_second": {"r²SCAN": 4.8, "HSE06": 4.4, "DD-PBE0": 4.4, "HISS": 4.1, "HSE06, relaxed": 4.3}, "range_in_decades": 0.8}, "400 °C": {"prefactor_THz": 1.7, "log10_of_the_rate_per_second": {"r²SCAN": 6.5, "HSE06": 6.2, "DD-PBE0": 6.2, "HISS": 5.9, "HSE06, relaxed": 6.1}, "range_in_decades": 0.6}}}, {"hop": "F moves to another place", "its_move_Å": 2.89, "its_metals": {"kept": "Zn", "lost": "Zn", "gained": "Zn2"}, "saddles_on_the_way": 2, "film's_change": {"furthest_move": "F by 2.89 Å", "move_over_0.5_Å": "1 F, 7 O and 5 Zn", "bonds_broken": "7 Zn–O", "bonds_made": "4 Zn–O"}, "saddle": {"its_unstable_mode_moves_most": "F", "its_anions": [{"atom": "F", "its_metals_(and_how_many_O_each_has)": "Zn at 1.91 Å (3 O), Zn at 2.00 Å (3 O)", "Bader_charge_e": -0.8}], "atoms_within_3.5_Å_of_the_moving_F_xyz": "F 0.00 0.00 0.00; Zn -0.67 0.84 -1.58; Zn 1.48 0.99 0.91; Ga -2.38 -0.18 0.92; O -1.38 -1.55 1.55; O -2.46 0.64 -0.81; O 2.65 0.26 -0.47; Zn 0.29 -1.23 2.47; O 0.76 0.70 2.76; O 1.96 -1.74 1.46; Zn 2.45 -1.69 -0.48; O 1.04 2.81 0.91; O 0.47 0.54 -3.08; Zn 2.29 0.85 -2.33; O -2.46 1.14 2.17", "imaginary_wavenumber_cm⁻¹": 53}, "end": {"it_is": "a fluoride ion", "its_anions": [{"atom": "F", "its_metals_(and_how_many_O_each_has)": "Zn at 1.96 Å (3 O), Zn at 2.03 Å (3 O), Zn at 2.24 Å (4 O)", "Bader_charge_e": -0.8}]}, "end_over_the_start_eV": {"r²SCAN": 0.65, "HSE06": 0.71, "DD-PBE0": 0.7, "HISS": 0.69, "HSE06, relaxed": 0.7}, "barrier_eV": {"r²SCAN": 1.22, "HSE06": 1.23, "DD-PBE0": 1.22, "HISS": 1.16, "HSE06, relaxed": 1.23}, "barrier's_range_across_methods": {"eV": 0.07, "percent_of_their_mean": 6}, "zero-point_change_eV": 0.04, "rates": {"100 °C": {"prefactor_THz": 10.0, "log10_of_the_rate_per_second": {"r²SCAN": -3.4, "HSE06": -3.6, "DD-PBE0": -3.4, "HISS": -2.7, "HSE06, relaxed": -3.6}, "range_in_decades": 0.9}, "250 °C": {"prefactor_THz": 14.0, "log10_of_the_rate_per_second": {"r²SCAN": 1.4, "HSE06": 1.3, "DD-PBE0": 1.4, "HISS": 2.0, "HSE06, relaxed": 1.3}, "range_in_decades": 0.7}, "400 °C": {"prefactor_THz": 16.0, "log10_of_the_rate_per_second": {"r²SCAN": 4.1, "HSE06": 4.0, "DD-PBE0": 4.1, "HISS": 4.5, "HSE06, relaxed": 4.0}, "range_in_decades": 0.5}}, "notes": ["Much of the cell rearranges on the way, so its barrier and prefactor may depend strongly on the cell's size."]}], "barriers_of_the_other_hops_that_were_found,_in_r²SCAN_at_the_lower_cutoff_eV": [1.25, 1.58, 1.78, 2.1]}], "note_on_the_runs": "A run of rough relaxations has up to four, with the time of all and the steps of the longest.", "run_times": ["rough r²SCAN relaxations of a search, in our DFT code, 6 runs (157 atoms): 169 to 1,527 s each on 4 vCPUs (AMD EPYC, Intel Xeon).", "rough r²SCAN bands, with their saddles and descents, in our DFT code, 30 runs (157 atoms): 300 to 8,000 s each on 4 vCPUs (AMD EPYC, Intel Xeon).", "r²SCAN saddle search and single point, in our DFT code, 2 runs (157 atoms): 195 to 309 s each on 8 vCPUs (AMD EPYC).", "single points in HSE06, DD-PBE0, HISS, with the search for lower states, in our DFT code (157 atoms): 547 s on 16 vCPUs (AMD EPYC).", "HSE06 saddle search and single point, in our DFT code, 2 runs (157 atoms): 25 to 27 s each on one H100.", "r²SCAN relaxation and single point, in our DFT code, 2 runs (157 atoms): 162 to 258 s each on 8 vCPUs (AMD EPYC).", "single points in HSE06, DD-PBE0, HISS, with the search for lower states, in our DFT code, 3 runs (157 atoms): 38 to 44 s each on one H100.", "HSE06 relaxation and single point, in our DFT code, 2 runs (157 atoms): 21 to 29 s each on one H100.", "the whole cell's rough r²SCAN force constants, by finite differences, in our DFT code, 3 runs (157 atoms): 184 to 213 s each on one H100."]}